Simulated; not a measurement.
{"material": "P4₂/mnm SnO₂(100) on P3₂21 SiO₂(10-10)", "family": "junctions of semiconductors and insulators", "design": {"substrate": "SiO2", "film": "SnO2", "fit": 1}, "method": "One abrupt interface between two stoichiometric slabs in vacuum, at 0 K, with the film strained to the substrate. Indices are on the axes of each space group's standard setting. Each crystal was relaxed beforehand in r²SCAN+rVV10 in VASP. The learned potential PET-MAD ranked its faces and endings, and with D3 chose the arrangement, and but for magnetic metals and some other magnets set the film's thinning and inner displacements and each slab's far face, which DFT holds as they are. r²SCAN+rVV10 in our DFT code (PAW, 480 eV, dipole correction) relaxed up to 6 Å on each side of the interface, and the same atoms of each slab alone, for up to three pairs of endings. The values are those of the pair whose joined cell has the lowest energy in that DFT, once their unlike far faces are allowed for. The joined cells have the same atoms, and what one far face costs more than another is taken from single points of the same method, on slabs as wide as one repeat of the ending, which have those far faces, as the potential relaxed them, under the same top. Band edges are those of the unstrained bulk crystals in HSE06, plus any spin–orbit shift, lined up by the atoms' potentials in each slab's middle, and followed to the interface along any field there. The spin–orbit shifts of SnO₂ are from r²SCAN in VASP.", "check_against_measurements": {"summary": "The valence offsets were compared with published measurements on 103 pairs, whatever face was measured, and the conduction offsets on 40, many of them derived from measured gaps. They were 0.91 and 0.93 eV off (root mean square). Half of the valence offsets were within 0.38 eV, but 19 missed by over 1 eV, and the worst by 3.9 eV. Sorted afterwards, those with a face that is said to be made neutral by a partly filled plane, or with a warning of a field, did no better than predicting no change, and those with a gap of over 6 eV were about 1.2 eV off. The work and the dipole are unchecked. About a fifth of the library was added after this comparison: most of its magnets, ordered alloys and semimetals, every crystal of over 24 atoms, and those with Pr, Nd or a noble gas.", "properties": {"valence offset": {"bar": "missed, with a mean error in a change of 0.92 eV, against a bar of 0.35 and 1.76 for predicting no change", "least_change_taken_as_resolved": "0.95 eV"}, "conduction offset": {"bar": "missed, with a mean error in a change of 0.70 eV, against a bar of 0.35 and 1.42 for predicting no change", "least_change_taken_as_resolved": "0.95 eV"}}}, "warnings": ["Nothing tests how far the two crystals would react in time, or whether this interface could be grown. Other faces, endings or oxygen contents can give very different values."], "caution": "Some of these results are doubtful; see the notes after them.", "substrate": {"formula": "SiO2", "space_group": "P3_221", "lattice_lengths_A": [4.874, 4.874, 5.383], "face": "(10-10)", "cells_in_the_ending": 1, "outer_planes_before_relaxing": "O, Si at 0.6 Å, O at 1.1 Å, O at 1.7 Å", "on_the_relaxed_bare_face": "each element's outermost atom lies at a depth of 0.0 Å for O and 0.9 Å for Si", "hse06_gap_eV": 7.86, "r2scan_rvv10_gap_without_spin_orbit_coupling_eV": 6.59, "spin_orbit_coupling_included": false, "bare_ionisation_energy_eV": null, "bare_electron_affinity_eV": null}, "film": {"formula": "SnO2", "space_group": "P4_2/mnm", "lattice_lengths_A": [4.752, 4.752, 3.205], "face": "(100)", "cells_in_the_ending": 1, "outer_planes_before_relaxing": "O, Sn at 0.9 Å, O at 1.8 Å, O at 2.4 Å", "on_the_relaxed_bare_face": "each element's outermost atom lies at a depth of 0.0 Å for O and 1.0 Å for Sn", "note": "The lattice lengths are the unstrained crystal's, and the bare levels the strained film's.", "hse06_gap_eV": 2.85, "r2scan_rvv10_gap_without_spin_orbit_coupling_eV": 1.75, "spin_orbit_coupling_included": true, "bare_ionisation_energy_eV": 9.32, "bare_electron_affinity_eV": 6.46}, "fit": "5 cells of SnO₂(100) on 3 of SiO₂(10-10), with [010] along [1-210], in 78.7 Å² and 255 atoms; the film is strained by +2.6% and +0.8% in the plane and −2.2% along its normal", "values": {"valence_offset_eV": 0.46, "conduction_offset_eV": -4.55, "work_of_separation_J_per_m2": null, "shortest_distance_across_A": 1.66, "interface_dipole_eV": null, "alignment": "straddling (type I), with the lower conduction edge in SnO₂ and the higher valence edge in SnO₂"}, "standard_errors": {}, "definitions": {"valence_offset_eV": "The film's valence edge less the substrate's.", "conduction_offset_eV": "The film's conduction edge less the substrate's.", "work_of_separation_J_per_m2": "The energy to part the interface into two relaxed slabs, with the film still strained.", "shortest_distance_across_A": "The shortest distance between an atom of the substrate and one of the film.", "interface_dipole_eV": "How far joining raises the film's levels against the substrate's, from where a common vacuum level puts them."}, "search": ["SiO₂ ends, before relaxing and in one cell of its face, in O, Si at 0.6 Å, O at 1.1 Å, O at 1.7 Å", "SnO₂ ends, before relaxing and in one cell of its face, in O, Sn at 0.9 Å, O at 1.8 Å, O at 2.4 Å"], "other_endings": null, "bonding": "shortest distance across 1.66 Å (O–Si, the film's atom first); contacts within 1.17 times their covalent radii and 0.7 Å of both atoms' shortest: O–Si 3.8 per nm² at 1.66–1.69 Å, Sn–O 3.8 per nm² at 1.99 Å", "structure": {"cell_A": [[4.874, 0.0, 0.0], [0.0, 16.148, 0.0], [0.0, 0.0, 53.76]], "symbols": "O O Si Si O O O Si O O O Si Si O O O Si O O O Si Si O O O Si O O O Si Si O O O Si O O O Si Si O O O Si O O O Si Si O O O Si O O O Si Si O O O Si O O O Si Si O O O Si O O O Si Si O O O Si O O O Si Si O O O Si O O O Si Si O O O Si O O O Si Si O O O Si O O O Si Si O O O Si O O O Si Si O O O Si O O O Si Si O O O Si O O Sn O O Sn O O Sn O O Sn O O Sn O O Sn O O Sn O O Sn O O Sn O O Sn O O Sn O O Sn O O Sn O O Sn O O Sn O O Sn O O Sn O O Sn O O Sn O O Sn O O Sn O O Sn O O Sn O O Sn O O Sn O O Sn O O Sn O O Sn O O Sn O O Sn O O Sn O O Sn O O Sn O O Sn O O Sn O O Sn O O Sn O O Sn O O Sn O O Sn O", "substrate_atoms": 135, "positions_from_the_learned_potential_A": [[0.98, 3.95, 7.3], [2.75, 0.76, 7.54], [3.84, 1.58, 8.31], [1.47, 15.93, 8.09], [0.41, 1.03, 8.4], [3.56, 2.8, 9.25], [1.97, 4.86, 9.66], [2.64, 3.59, 10.35], [1.63, 2.47, 10.93], [3.57, 4.16, 11.54], [4.53, 1.18, 12.06], [1.13, 1.8, 12.31], [3.57, 0.0, 12.61], [2.09, 0.6, 12.83], [1.11, 2.98, 13.4], [4.11, 4.78, 14.0], [0.17, 3.59, 14.57], [4.11, 2.4, 15.14], [1.11, 4.19, 15.73], [2.09, 1.19, 16.3], [3.57, 1.79, 16.53], [1.13, 0.0, 16.83], [4.53, 0.6, 17.05], [3.54, 2.98, 17.62], [1.67, 4.78, 18.22], [2.61, 3.59, 18.79], [1.67, 2.4, 19.36], [3.54, 4.19, 19.96], [4.53, 1.19, 20.52], [1.13, 1.79, 20.75], [3.57, 0.0, 21.05], [2.09, 0.6, 21.28], [1.11, 2.98, 21.84], [4.09, 4.73, 22.43], [0.14, 3.55, 23.03], [4.12, 2.31, 23.58], [1.01, 4.18, 24.24], [2.79, 0.4, 24.97], [3.84, 1.63, 25.04], [1.39, 15.93, 25.46], [0.35, 0.99, 25.57], [3.3, 2.83, 25.96], [1.67, 4.82, 26.73], [2.48, 3.48, 27.2], [1.48, 2.44, 27.84], [0.98, 9.33, 7.3], [2.75, 6.14, 7.54], [3.84, 6.97, 8.31], [1.47, 5.16, 8.09], [0.41, 6.41, 8.4], [3.56, 8.18, 9.25], [1.97, 10.25, 9.66], [2.64, 8.97, 10.35], [1.63, 7.85, 10.93], [3.57, 9.54, 11.54], [4.53, 6.56, 12.06], [1.13, 7.18, 12.31], [3.57, 5.38, 12.61], [2.09, 5.99, 12.83], [1.11, 8.37, 13.4], [4.11, 10.16, 14.0], [0.17, 8.97, 14.57], [4.11, 7.78, 15.14], [1.11, 9.58, 15.73], [2.09, 6.57, 16.3], [3.57, 7.18, 16.53], [1.13, 5.38, 16.83], [4.53, 5.99, 17.05], [3.54, 8.37, 17.62], [1.67, 10.16, 18.22], [2.61, 8.97, 18.79], [1.67, 7.78, 19.36], [3.54, 9.58, 19.96], [4.53, 6.57, 20.52], [1.13, 7.18, 20.75], [3.57, 5.38, 21.05], [2.09, 5.99, 21.28], [1.11, 8.37, 21.84], [4.1, 10.13, 22.43], [0.09, 8.87, 22.99], [4.01, 7.7, 23.53], [1.01, 9.37, 24.21], [2.06, 6.56, 24.79], [3.52, 7.22, 25.01], [1.09, 5.4, 25.31], [4.5, 6.05, 25.54], [3.46, 8.52, 25.97], [1.89, 10.59, 26.31], [2.69, 9.43, 27.08], [1.65, 8.59, 27.94], [0.98, 14.71, 7.3], [2.75, 11.53, 7.54], [3.84, 12.35, 8.31], [1.47, 10.55, 8.09], [0.41, 11.8, 8.4], [3.56, 13.57, 9.25], [1.97, 15.63, 9.66], [2.64, 14.35, 10.35], [1.63, 13.24, 10.93], [3.57, 14.93, 11.54], [4.53, 11.95, 12.06], [1.13, 12.57, 12.31], [3.57, 10.77, 12.61], [2.09, 11.37, 12.83], [1.11, 13.75, 13.4], [4.11, 15.54, 14.0], [0.17, 14.35, 14.57], [4.11, 13.16, 15.14], [1.11, 14.96, 15.73], [2.09, 11.96, 16.3], [3.57, 12.56, 16.53], [1.13, 10.77, 16.83], [4.53, 11.37, 17.05], [3.54, 13.75, 17.62], [1.67, 15.54, 18.22], [2.61, 14.35, 18.79], [1.67, 13.16, 19.36], [3.54, 14.96, 19.96], [4.53, 11.96, 20.52], [1.13, 12.56, 20.75], [3.57, 10.77, 21.05], [2.09, 11.37, 21.28], [1.11, 13.75, 21.84], [4.19, 15.61, 22.43], [0.16, 14.37, 23.0], [3.99, 13.21, 23.37], [0.95, 14.85, 24.33], [1.98, 11.81, 24.08], [3.37, 12.42, 24.61], [1.07, 10.79, 24.95], [4.46, 11.36, 25.16], [3.02, 13.41, 25.83], [1.52, 15.16, 26.94], [2.25, 13.69, 27.21], [1.14, 12.63, 27.63], [1.66, 15.26, 46.46], [2.24, 0.73, 45.42], [3.34, 15.26, 44.55], [0.81, 0.73, 43.97], [4.74, 15.26, 43.07], [3.82, 0.73, 42.15], [1.39, 15.27, 41.68], [2.3, 0.73, 40.75], [3.21, 15.27, 39.81], [0.77, 0.74, 39.36], [4.74, 15.27, 38.43], [3.83, 0.73, 37.49], [1.39, 15.26, 37.04], [2.3, 0.73, 36.1], [3.21, 15.27, 35.17], [0.77, 0.74, 34.72], [4.74, 15.27, 33.78], [3.82, 0.73, 32.86], [1.38, 15.26, 32.4], [2.31, 0.75, 31.49], [3.17, 15.27, 30.59], [0.82, 0.7, 30.11], [4.62, 15.33, 29.19], [3.95, 0.7, 28.16], [1.66, 2.35, 46.46], [2.24, 3.96, 45.42], [3.34, 2.35, 44.55], [0.81, 3.96, 43.97], [4.74, 2.35, 43.07], [3.82, 3.96, 42.15], [1.39, 2.35, 41.68], [2.3, 3.96, 40.75], [3.21, 2.35, 39.81], [0.77, 3.97, 39.36], [4.74, 2.35, 38.43], [3.83, 3.96, 37.49], [1.39, 2.34, 37.04], [2.3, 3.96, 36.1], [3.21, 2.35, 35.17], [0.77, 3.97, 34.72], [4.74, 2.35, 33.78], [3.83, 3.96, 32.85], [1.37, 2.35, 32.38], [2.29, 3.95, 31.48], [3.25, 2.35, 30.54], [0.78, 4.0, 30.01], [4.8, 2.28, 29.09], [3.71, 3.92, 28.24], [1.66, 5.58, 46.46], [2.24, 7.19, 45.42], [3.34, 5.58, 44.55], [0.81, 7.19, 43.97], [4.74, 5.58, 43.07], [3.82, 7.19, 42.15], [1.39, 5.58, 41.68], [2.3, 7.19, 40.75], [3.21, 5.58, 39.81], [0.77, 7.2, 39.36], [4.74, 5.58, 38.43], [3.83, 7.19, 37.49], [1.39, 5.57, 37.04], [2.3, 7.19, 36.1], [3.21, 5.58, 35.17], [0.77, 7.2, 34.72], [4.74, 5.58, 33.78], [3.83, 7.2, 32.86], [1.41, 5.56, 32.43], [2.33, 7.2, 31.5], [3.18, 5.55, 30.59], [0.81, 7.1, 30.19], [4.65, 5.57, 29.23], [4.06, 7.08, 28.18], [1.66, 8.81, 46.46], [2.24, 10.42, 45.42], [3.34, 8.81, 44.55], [0.81, 10.42, 43.97], [4.74, 8.8, 43.07], [3.82, 10.42, 42.15], [1.39, 8.81, 41.68], [2.3, 10.42, 40.75], [3.21, 8.81, 39.81], [0.77, 10.43, 39.36], [4.74, 8.81, 38.43], [3.83, 10.42, 37.49], [1.39, 8.8, 37.04], [2.3, 10.42, 36.1], [3.21, 8.81, 35.17], [0.77, 10.43, 34.72], [4.74, 8.81, 33.78], [3.83, 10.43, 32.83], [1.38, 8.84, 32.36], [2.33, 10.41, 31.39], [3.28, 8.8, 30.52], [0.79, 10.46, 29.94], [0.03, 8.68, 29.1], [3.86, 10.19, 28.03], [1.66, 12.03, 46.46], [2.24, 13.65, 45.42], [3.34, 12.04, 44.55], [0.81, 13.65, 43.97], [4.74, 12.03, 43.07], [3.82, 13.65, 42.15], [1.39, 12.04, 41.68], [2.3, 13.65, 40.75], [3.21, 12.04, 39.81], [0.77, 13.66, 39.36], [4.74, 12.04, 38.43], [3.83, 13.65, 37.49], [1.39, 12.03, 37.04], [2.3, 13.65, 36.1], [3.21, 12.04, 35.17], [0.77, 13.66, 34.72], [4.74, 12.04, 33.78], [3.82, 13.64, 32.83], [1.38, 12.02, 32.32], [2.26, 13.65, 31.45], [3.19, 12.04, 30.42], [0.71, 13.73, 30.01], [4.71, 12.04, 29.03], [3.51, 13.74, 28.3]], "relaxed_positions_A": [[0.98, 3.95, 7.3], [2.75, 0.76, 7.54], [3.84, 1.58, 8.31], [1.47, 15.93, 8.09], [0.41, 1.03, 8.4], [3.56, 2.8, 9.25], [1.97, 4.86, 9.66], [2.64, 3.59, 10.35], [1.63, 2.47, 10.93], [3.57, 4.16, 11.54], [4.53, 1.18, 12.06], [1.13, 1.8, 12.31], [3.57, 0.0, 12.61], [2.09, 0.6, 12.83], [1.11, 2.98, 13.4], [4.11, 4.78, 14.0], [0.17, 3.59, 14.57], [4.11, 2.4, 15.14], [1.11, 4.19, 15.73], [2.09, 1.19, 16.3], [3.57, 1.79, 16.53], [1.13, 0.0, 16.83], [4.53, 0.6, 17.05], [3.54, 2.98, 17.62], [1.67, 4.78, 18.22], [2.61, 3.59, 18.79], [1.67, 2.4, 19.36], [3.54, 4.19, 19.96], [4.53, 1.19, 20.52], [1.13, 1.79, 20.75], [3.57, 0.0, 21.05], [2.09, 0.6, 21.28], [1.11, 2.98, 21.84], [4.09, 4.74, 22.44], [0.14, 3.55, 23.02], [4.11, 2.31, 23.58], [1.01, 4.17, 24.25], [2.78, 0.41, 24.97], [3.83, 1.63, 25.03], [1.38, 15.93, 25.46], [0.33, 0.99, 25.57], [3.3, 2.83, 25.96], [1.64, 4.82, 26.74], [2.47, 3.48, 27.19], [1.47, 2.43, 27.84], [0.98, 9.33, 7.3], [2.75, 6.14, 7.54], [3.84, 6.97, 8.31], [1.47, 5.16, 8.09], [0.41, 6.41, 8.4], [3.56, 8.18, 9.25], [1.97, 10.25, 9.66], [2.64, 8.97, 10.35], [1.63, 7.85, 10.93], [3.57, 9.54, 11.54], [4.53, 6.56, 12.06], [1.13, 7.18, 12.31], [3.57, 5.38, 12.61], [2.09, 5.99, 12.83], [1.11, 8.37, 13.4], [4.11, 10.16, 14.0], [0.17, 8.97, 14.57], [4.11, 7.78, 15.14], [1.11, 9.58, 15.73], [2.09, 6.57, 16.3], [3.57, 7.18, 16.53], [1.13, 5.38, 16.83], [4.53, 5.99, 17.05], [3.54, 8.37, 17.62], [1.67, 10.16, 18.22], [2.61, 8.97, 18.79], [1.67, 7.78, 19.36], [3.54, 9.58, 19.96], [4.53, 6.57, 20.52], [1.13, 7.18, 20.75], [3.57, 5.38, 21.05], [2.09, 5.99, 21.28], [1.11, 8.37, 21.84], [4.1, 10.14, 22.44], [0.09, 8.88, 22.98], [4.01, 7.7, 23.52], [1.0, 9.36, 24.21], [2.06, 6.56, 24.79], [3.51, 7.23, 25.0], [1.08, 5.4, 25.31], [4.5, 6.05, 25.54], [3.46, 8.52, 25.97], [1.87, 10.59, 26.32], [2.68, 9.43, 27.08], [1.65, 8.58, 27.94], [0.98, 14.71, 7.3], [2.75, 11.53, 7.54], [3.84, 12.35, 8.31], [1.47, 10.55, 8.09], [0.41, 11.8, 8.4], [3.56, 13.57, 9.25], [1.97, 15.63, 9.66], [2.64, 14.35, 10.35], [1.63, 13.24, 10.93], [3.57, 14.93, 11.54], [4.53, 11.95, 12.06], [1.13, 12.57, 12.31], [3.57, 10.77, 12.61], [2.09, 11.37, 12.83], [1.11, 13.75, 13.4], [4.11, 15.54, 14.0], [0.17, 14.35, 14.57], [4.11, 13.16, 15.14], [1.11, 14.96, 15.73], [2.09, 11.96, 16.3], [3.57, 12.56, 16.53], [1.13, 10.77, 16.83], [4.53, 11.37, 17.05], [3.54, 13.75, 17.62], [1.67, 15.54, 18.22], [2.61, 14.35, 18.79], [1.67, 13.16, 19.36], [3.54, 14.96, 19.96], [4.53, 11.96, 20.52], [1.13, 12.56, 20.75], [3.57, 10.77, 21.05], [2.09, 11.37, 21.28], [1.11, 13.75, 21.84], [4.18, 15.61, 22.44], [0.16, 14.36, 23.0], [3.99, 13.2, 23.37], [0.94, 14.84, 24.33], [1.97, 11.81, 24.09], [3.36, 12.42, 24.61], [1.06, 10.78, 24.95], [4.44, 11.35, 25.17], [3.03, 13.42, 25.83], [1.5, 15.15, 26.94], [2.25, 13.69, 27.2], [1.13, 12.63, 27.62], [1.67, 15.26, 46.44], [2.25, 0.73, 45.4], [3.34, 15.26, 44.53], [0.82, 0.73, 43.96], [4.75, 15.26, 43.05], [3.82, 0.73, 42.13], [1.39, 15.27, 41.66], [2.3, 0.73, 40.73], [3.21, 15.27, 39.79], [0.77, 0.74, 39.35], [4.74, 15.26, 38.41], [3.83, 0.73, 37.47], [1.4, 15.26, 37.02], [2.3, 0.73, 36.08], [3.21, 15.27, 35.15], [0.77, 0.74, 34.7], [4.74, 15.26, 33.76], [3.82, 0.73, 32.85], [1.39, 15.26, 32.39], [2.31, 0.75, 31.47], [3.19, 15.26, 30.58], [0.82, 0.7, 30.1], [4.63, 15.33, 29.17], [3.94, 0.7, 28.17], [1.67, 2.35, 46.44], [2.25, 3.96, 45.4], [3.34, 2.35, 44.53], [0.82, 3.96, 43.96], [4.75, 2.35, 43.05], [3.82, 3.96, 42.13], [1.39, 2.35, 41.66], [2.3, 3.96, 40.73], [3.21, 2.35, 39.79], [0.77, 3.97, 39.35], [4.74, 2.35, 38.41], [3.83, 3.96, 37.47], [1.4, 2.34, 37.02], [2.3, 3.96, 36.08], [3.21, 2.35, 35.15], [0.77, 3.97, 34.7], [4.74, 2.35, 33.76], [3.83, 3.96, 32.84], [1.37, 2.35, 32.36], [2.29, 3.95, 31.46], [3.26, 2.35, 30.54], [0.78, 4.0, 30.0], [4.8, 2.28, 29.08], [3.7, 3.92, 28.24], [1.67, 5.58, 46.44], [2.25, 7.19, 45.4], [3.34, 5.58, 44.53], [0.82, 7.19, 43.96], [4.75, 5.57, 43.05], [3.82, 7.19, 42.13], [1.39, 5.58, 41.66], [2.3, 7.19, 40.73], [3.21, 5.58, 39.79], [0.77, 7.2, 39.35], [4.74, 5.58, 38.41], [3.83, 7.19, 37.47], [1.4, 5.57, 37.02], [2.3, 7.19, 36.08], [3.21, 5.58, 35.15], [0.77, 7.2, 34.7], [4.74, 5.58, 33.76], [3.83, 7.19, 32.85], [1.41, 5.56, 32.42], [2.33, 7.2, 31.48], [3.2, 5.55, 30.57], [0.81, 7.1, 30.19], [4.65, 5.56, 29.21], [4.05, 7.08, 28.18], [1.67, 8.8, 46.44], [2.25, 10.42, 45.4], [3.34, 8.8, 44.53], [0.82, 10.42, 43.96], [4.75, 8.8, 43.05], [3.82, 10.42, 42.13], [1.39, 8.81, 41.66], [2.3, 10.42, 40.73], [3.21, 8.81, 39.79], [0.77, 10.42, 39.35], [4.74, 8.81, 38.41], [3.83, 10.42, 37.47], [1.4, 8.8, 37.02], [2.3, 10.42, 36.08], [3.21, 8.81, 35.15], [0.77, 10.42, 34.7], [4.74, 8.81, 33.76], [3.82, 10.43, 32.82], [1.39, 8.84, 32.35], [2.33, 10.41, 31.38], [3.29, 8.8, 30.51], [0.79, 10.47, 29.94], [0.03, 8.68, 29.1], [3.85, 10.2, 28.03], [1.67, 12.03, 46.44], [2.25, 13.65, 45.4], [3.34, 12.03, 44.53], [0.82, 13.65, 43.96], [4.75, 12.03, 43.05], [3.82, 13.65, 42.13], [1.39, 12.04, 41.66], [2.3, 13.65, 40.73], [3.21, 12.04, 39.79], [0.77, 13.65, 39.35], [4.74, 12.04, 38.41], [3.83, 13.65, 37.47], [1.4, 12.03, 37.02], [2.3, 13.65, 36.08], [3.21, 12.04, 35.15], [0.77, 13.65, 34.7], [4.74, 12.04, 33.76], [3.82, 13.64, 32.81], [1.38, 12.03, 32.31], [2.27, 13.65, 31.43], [3.2, 12.03, 30.41], [0.71, 13.73, 29.99], [4.71, 12.04, 29.02], [3.5, 13.74, 28.3]], "largest_force_eV_per_A": 0.07}, "notes_on_the_results": {"warnings": ["The comparison with measurements ranked the pairs of endings by their works of separation less the learned potential's costs of cutting their faces, and wasn't repeated with this ranking."], "why_null": "Values of bare_ionisation_energy_eV, bare_electron_affinity_eV, work_of_separation_J_per_m2, interface_dipole_eV and other_endings that aren't known to be sound are left out."}, "run_times": ["structure search with the learned potential PET-MAD and D3 (255 atoms): 752 s on 16 vCPUs (AMD EPYC).", "r²SCAN+rVV10 potentials and edges of a bulk crystal in our DFT code, 2 runs (6 to 9 atoms): 6 to 8 s each on 16 vCPUs (AMD EPYC, Intel Xeon).", "HSE06 band edges of a bulk crystal in our DFT code, 2 runs (6 to 9 atoms): 5 to 16 s each on 16 vCPUs (AMD EPYC).", "r²SCAN+rVV10 relaxation of a slab in our DFT code, 5 runs (120 to 255 atoms): 118 to 927 s each on 16 vCPUs (AMD EPYC).", "r²SCAN+rVV10 single point of a slab in our DFT code, 5 runs (120 to 255 atoms): 58 to 434 s each on 16 vCPUs (AMD EPYC, Intel Xeon).", "r²SCAN+rVV10 single points of two or three slabs that differ in their far faces, for the ranking, in our DFT code (45 to 54 atoms): 67 s on 16 vCPUs (Intel Xeon).", "HSE06 band edges of SiO₂, at listed points and over the zone, in our DFT code (9 atoms): 8 s on 16 vCPUs (AMD EPYC).", "HSE06 band edges of SnO₂, at listed points and over the zone, in our DFT code (6 atoms): 7 s on 16 vCPUs (AMD EPYC)."]}